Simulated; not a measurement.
{"formula": "CuGaMo2O8", "space_group": "C2/c", "property": "elastic stiffness", "method": {"name": "r²SCAN, from the stresses under strains of about 1% with the atoms relaxed, at 0 K", "program": "dft", "known_error": "In our tests of r²SCAN on semiconductors and insulators without moments, the bulk modulus was typically 6% from the measured one (167 crystals), and the shear modulus 4%, mostly too high (57)."}, "notes": ["The constants are the independent ones, in Voigt's notation, with x along a and y in the plane of a and b.", "The first three moduli are a polycrystal's, as Hill's means of Reuss's and Voigt's bounds, and they give the sound speeds and the Debye temperature. The hydrostatic bulk modulus is a single crystal's, in the limit of zero pressure. The minimum conductivity is Cahill's estimate of what vibrations alone would carry in the same solid fully disordered, at high temperature, and isn't the crystal's.", "An elastically stable crystal can still have unstable vibrations.", "The remaining notes are on the crystal's structure and ground state.", "r²SCAN puts Cu's and Ag's filled d levels too high, so such a compound's gap is typically 0.8 to 1.5 eV too narrow, and can close."], "values": {"bulk_modulus_GPa": 166, "shear_modulus_GPa": 58.8, "young_modulus_GPa": 158, "poisson_ratio": 0.34, "elastically_stable": true, "elastic_constants_GPa": {"C11": 250, "C12": 115, "C13": 128, "C22": 225, "C23": 125, "C33": 303, "C44": 61.5, "C55": 74.2, "C66": 34.7, "C15": 9.6, "C25": 11.4, "C35": 2.8, "C46": -3.4}, "density_g_per_cm3": 5.92, "hydrostatic_bulk_modulus_GPa": 164, "bulk_modulus_bounds_GPa": [164, 168], "shear_modulus_bounds_GPa": [56.2, 61.4], "universal_anisotropy_index": 0.49, "bulk_over_shear_modulus": 2.82, "young_moduli_along_x_y_z_GPa": [173, 153, 212], "linear_compressibilities_along_x_y_z_per_TPa": [2.12, 2.68, 1.3], "longitudinal_sound_speed_km_per_s": 6.43, "transverse_sound_speed_km_per_s": 3.15, "mean_sound_speed_km_per_s": 3.54, "debye_temperature_K": 480, "minimum_lattice_thermal_conductivity_W_per_m_K": 1.5}, "structure": {"cell": {"a": 9.187, "b": 11.347, "c": 4.879, "beta": 90.19}, "sites": [["Cu", "4e", 0, 0.1611, 0.25], ["Ga", "4e", 0, 0.6634, 0.25], ["Mo", "8f", 0.2478, 0.0927, 0.7475], ["O", "8f", 0.1186, 0.3164, 0.0832], ["O", "8f", 0.1203, 0.195, 0.6037], ["O", "8f", 0.1355, 0.4406, 0.5754], ["O", "8f", 0.142, 0.0501, 0.0567]], "relaxed_in": "r²SCAN", "starting_structure": "a guess, made by putting other elements into another crystal's structure, and relaxing or resizing it with learned potentials"}, "ground_state": {"method": "r²SCAN", "program": "dft", "energy_above_hull_meV_per_atom": 0, "magnetic_order": "none"}, "run_times": {"this_property": ["r²SCAN relaxation in a fixed cell for the elastic constants, 9 runs (24 atoms, 216 k-points): from 28 s (4 steps) to 1.8 min (7 steps) on 16 vCPUs (AMD EPYC), summing to 9.2 min."]}}